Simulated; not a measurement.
{"material": "amorphous Mg₅₂Al₃₅Si₁₃ oxide", "family": "silicate, aluminate and oxynitride glasses", "design": {"Al": 35, "Mg": 52, "Sr": 0, "La": 0, "Y": 0, "Sc": 0, "Ta": 0, "Ti": 0, "nitrogen": 0}, "nominal_atomic_percent": {"Mg": 22.56, "Al": 15.18, "Si": 5.64, "O": 56.62}, "method": "One small cell of this glass, which a learned potential quenched from the melt. r²SCAN in the DFT code relaxed the atoms without spin, in a cell whose volume the potential had set, and HSE06 was run on the result. A gap lies between a cell's highest filled and lowest empty levels at Γ, so tail and defect states count. The formation energy is from the elements' crystals and O₂ and N₂ molecules, with no correction. The quench is many orders of magnitude faster than any real melt's, and the glass has no hydrogen or pores, so a deposited film may be denser or lighter. This composition may crystallise or unmix when it is really melted.", "check_against_measurements": "None of these values has been checked against measurements.", "atoms_in_the_cell": {"Al": 12, "Mg": 18, "O": 44, "Si": 4}, "shows_crystalline_order": false, "formation_energy_ev_per_atom": -2.953, "r2scan_gap_ev": 3.748, "hse06_gap_ev": 4.789, "relaxation": {"converged": true, "steps": 6, "energy_change_ev": -0.045, "largest_force_left_ev_per_angstrom": 0.049}, "structure_from_the_learned_potential": {"cubic_cell_side_angstrom": 9.72, "positions_angstrom": {"Al": [[0.06, 3.564, 5.895], [6.431, 9.375, 3.321], [6.202, 3.557, 8.601], [7.685, 8.412, 7.843], [2.37, 2.71, 3.603], [3.345, 3.601, 9.012], [5.449, 6.821, 9.008], [4.293, 7.392, 2.307], [9.312, 3.445, 9.184], [1.411, 4.952, 1.616], [4.22, 5.049, 4.492], [3.263, 6.142, 7.144]], "Mg": [[8.26, 3.803, 2.447], [8.829, 8.383, 5.233], [8.44, 1.312, 4.033], [6.708, 3.69, 5.175], [7.144, 1.237, 0.494], [2.313, 7.908, 0.446], [9.549, 1.027, 7.918], [5.276, 2.103, 3.34], [1.417, 6.015, 4.474], [7.887, 5.867, 0.207], [1.632, 9.097, 3.225], [6.407, 5.863, 3.204], [5.482, 7.382, 5.679], [9.269, 7.584, 2.389], [6.284, 0.802, 6.598], [3.89, 0.634, 1.327], [4.512, 4.026, 1.619], [4.066, 2.774, 6.567]], "O": [[1.655, 0.299, 7.156], [5.811, 0.544, 1.9], [9.519, 0.559, 5.551], [4.34, 5.675, 2.83], [6.143, 5.218, 9.122], [7.605, 3.037, 9.485], [8.092, 8.951, 3.465], [9.234, 5.302, 8.588], [8.565, 3.318, 4.629], [3.989, 3.307, 4.682], [7.981, 6.005, 2.158], [4.356, 7.138, 0.579], [1.759, 4.419, 3.324], [2.676, 2.262, 8.174], [8.403, 1.663, 2.04], [6.926, 8.554, 6.253], [3.664, 4.506, 7.549], [0.31, 1.727, 9.71], [7.709, 0.394, 8.308], [9.489, 2.915, 7.465], [2.497, 0.416, 4.61], [6.1, 2.927, 6.923], [1.099, 1.679, 2.763], [5.866, 5.492, 5.095], [7.044, 7.571, 9.198], [3.625, 2.315, 2.361], [3.108, 9.613, 9.367], [6.416, 1.057, 4.534], [1.793, 6.677, 7.963], [0.428, 9.274, 1.495], [4.648, 7.154, 7.48], [0.43, 5.315, 6.108], [2.771, 4.447, 0.643], [9.158, 7.591, 7.199], [3.187, 6.167, 5.371], [1.495, 2.568, 5.381], [5.528, 7.86, 3.545], [1.179, 6.669, 1.505], [6.279, 3.766, 2.935], [0.584, 7.676, 4.136], [4.336, 0.743, 7.017], [4.88, 2.91, 9.613], [3.178, 8.7, 2.213], [9.689, 4.094, 1.098]], "Si": [[0.182, 1.168, 1.516], [0.294, 6.221, 7.505], [1.401, 0.912, 5.631], [3.057, 0.696, 7.995]]}}, "structure_relaxed_by_dft": {"cubic_cell_side_angstrom": 9.72, "positions_angstrom": {"Al": [[0.089, 3.536, 5.896], [6.434, 9.387, 3.32], [6.191, 3.566, 8.605], [7.678, 8.407, 7.826], [2.358, 2.735, 3.583], [3.351, 3.604, 9.01], [5.445, 6.828, 9.009], [4.285, 7.402, 2.315], [9.312, 3.432, 9.193], [1.409, 4.964, 1.592], [4.234, 5.06, 4.495], [3.263, 6.147, 7.138]], "Mg": [[8.242, 3.79, 2.405], [8.828, 8.379, 5.221], [8.447, 1.309, 4.035], [6.727, 3.712, 5.201], [7.134, 1.243, 0.506], [2.32, 7.91, 0.461], [9.552, 1.015, 7.937], [5.279, 2.128, 3.344], [1.425, 6.021, 4.48], [7.881, 5.872, 0.196], [1.613, 9.107, 3.229], [6.414, 5.865, 3.194], [5.467, 7.393, 5.673], [9.267, 7.576, 2.377], [6.281, 0.816, 6.594], [3.887, 0.634, 1.337], [4.535, 4.033, 1.61], [4.043, 2.782, 6.559]], "O": [[1.641, 0.297, 7.182], [5.807, 0.55, 1.9], [9.523, 0.55, 5.554], [4.348, 5.681, 2.83], [6.123, 5.22, 9.15], [7.598, 3.044, 9.49], [8.092, 8.967, 3.464], [9.235, 5.302, 8.588], [8.576, 3.308, 4.643], [3.999, 3.325, 4.677], [7.981, 6.008, 2.144], [4.368, 7.162, 0.587], [1.747, 4.435, 3.309], [2.681, 2.274, 8.163], [8.402, 1.67, 2.047], [6.927, 8.561, 6.236], [3.672, 4.514, 7.551], [0.307, 1.728, 0.004], [7.711, 0.387, 8.296], [9.5, 2.907, 7.474], [2.503, 0.322, 4.661], [6.095, 2.929, 6.927], [1.11, 1.634, 2.786], [5.88, 5.505, 5.088], [7.046, 7.572, 9.183], [3.625, 2.318, 2.368], [3.098, 9.619, 9.377], [6.418, 1.078, 4.534], [1.79, 6.671, 7.955], [0.393, 9.272, 1.5], [4.652, 7.152, 7.476], [0.446, 5.292, 6.109], [2.783, 4.451, 0.641], [9.153, 7.577, 7.187], [3.198, 6.184, 5.361], [1.52, 2.532, 5.374], [5.53, 7.87, 3.546], [1.169, 6.67, 1.475], [6.286, 3.772, 2.927], [0.567, 7.66, 4.125], [4.335, 0.745, 7.03], [4.879, 2.898, 9.607], [3.159, 8.702, 2.217], [9.699, 4.083, 1.098]], "Si": [[0.175, 1.166, 1.529], [0.293, 6.208, 7.499], [1.406, 0.869, 5.637], [3.048, 0.702, 8.005]]}}, "run_times": ["a learned potential's quench at 7 K/ps in LAMMPS, 4 melts to a run, 4 runs (399 to 403 atoms): 3,732 to 5,650 s each on 4 vCPUs (AMD EPYC, Intel Xeon).", "a learned potential's quench of 6 small cells in LAMMPS (81 atoms): 307 s on 4 vCPUs (Intel Xeon).", "r²SCAN relaxation, 6 runs (78 to 81 atoms): 10 to 44 s each on 16 vCPUs (AMD EPYC, Intel Xeon).", "r²SCAN single point, 6 runs (78 to 81 atoms): 6 to 17 s each on 16 vCPUs (AMD EPYC, Intel Xeon).", "HSE06 single point, 6 runs (78 to 81 atoms): 13 to 25 s each on 16 vCPUs (AMD EPYC, Intel Xeon)."]}